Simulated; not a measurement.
{"property": "segregation of a dopant, solute or vacancy to a planar fault", "host": "Ag", "host_structure": "fcc", "fault": "top of the slip by 1/6[1 1 -2] on (1 1 1)", "guest": "Ti on a site of Ag", "series": ["Guests on sites of Ag at the top of the slip by 1/6[1 1 -2] on (1 1 1) in fcc Ag"], "definition": "A segregation energy is that of the cell with the guest at a site, less that with it at the reference, 10.7 Å from the fault's middle. A negative one means that the fault binds the guest. The crystal has slipped by 0.52 of the vector, where its energy is highest, so a negative one lowers the barrier to slip.", "method": "r²SCAN, with plane waves and PAW, in a fixed periodic cell of 108 sites, in which the faults lie 21 Å apart and the guest 10.1 Å from its images. The learned potential PET-MAD, which knows no charge, relaxed 15 starts, with the guest or its neighbours pushed off each site. r²SCAN relaxed every atom, from each ideal site, keeping each start's symmetry, with each atomic plane's centre held sideways. The plane waves faded out smoothly about a cutoff of 420 eV, with Gaussian smearing of 0.2 eV, and energies are taken to zero width. It was relaxed on 4×4×1 k-points, and its energy is on 6×6×2. The DFT code's search for lower electronic states ran on each final structure, on the coarser mesh, and included magnetic ones. PBEsol and RPBE repeated the main sites as single points on r²SCAN's structures, at 330 and 330 eV. The structures were scaled by 0.988 for PBEsol and 1.026 for RPBE, which brings the pure host to that functional's own volume. There is no spin–orbit coupling, and no vibration or temperature. Neighbours are listed out to 3.54 Å, or to 1.22 times the nearest one's distance if that is more.", "known_errors": "These segregation energies haven't been checked against measurements. Wider or longer cells, or denser k-meshes, moved the energies of ten substitutional solutes in nonmagnetic elemental metals by 0.005 eV (5%) on average, and at most by 0.02. Larger cells weren't tried in compounds. A search with three times the starts and no symmetry changed one of 13 cases drawn at random, none of them an interstitial, by over 0.01 eV. That was Ni in TiN, by 0.06, which can leave its site in several directions. A metal's expansion is an estimate, corrected by the finer mesh's stress and a guessed stiffness, and can differ by 0.05 Å from its relaxed structure's.", "doubts": ["Some of these results are doubtful; see the notes after them."], "segregation_energy_on_the_site_nearest_the_fault's_middle_eV": {"r2SCAN": 0.036, "PBEsol": 0.048, "RPBE": 0.036}, "agreement": "The methods agree on the sign. They span 0.012, or 30% of their mean size.", "lowest_site_near_the_fault": {"height_ang": -5.96, "segregation_energy_eV": {"r2SCAN": 0.003, "PBEsol": 0.008, "RPBE": 0.001}}, "sites": [{"height_ang": -1.22, "segregation_energy_eV": {"r2SCAN": 0.036, "PBEsol": 0.048, "RPBE": 0.036}, "r2SCAN": {"without_the_guest": {"neighbours_ang": "2 Ag at 2.839, 9 Ag at 2.904, 1 Ag at 3.479, 1 Ag at 3.527", "bader_charge_e": 0.0}, "neighbours_ang": "2 Ag at 2.832, 4 Ag at 2.889, 4 Ag at 2.913, 1 Ag at 2.924, 1 Ag at 3.458, 1 Ag at 3.466", "move_off_the_site_ang": 0.03, "bader_charge_e": 1.3, "moment_muB": 1.39, "segregation_on_the_coarser_mesh_eV": 0.029}}, {"height_ang": -3.59, "segregation_energy_eV": {"r2SCAN": 0.004, "PBEsol": 0.011, "RPBE": 0.003}, "r2SCAN": {"without_the_guest": {"neighbours_ang": "12 Ag at 2.903", "bader_charge_e": 0.0}, "neighbours_ang": "8 Ag at 2.896, 4 Ag at 2.901", "move_off_the_site_ang": 0.01, "bader_charge_e": 1.31, "moment_muB": 1.38, "segregation_on_the_coarser_mesh_eV": 0.001}}, {"height_ang": -5.96, "segregation_energy_eV": {"r2SCAN": 0.003, "PBEsol": 0.008, "RPBE": 0.001}, "r2SCAN": {"without_the_guest": {"neighbours_ang": "12 Ag at 2.903", "bader_charge_e": 0.0}, "neighbours_ang": "12 Ag at 2.898", "move_off_the_site_ang": 0.0, "bader_charge_e": 1.31, "moment_muB": 1.38, "segregation_on_the_coarser_mesh_eV": 0.007}}, {"height_ang": -8.33, "segregation_energy_eV": {"r2SCAN": 0.002}, "r2SCAN": {"without_the_guest": {"neighbours_ang": "12 Ag at 2.903", "bader_charge_e": 0.0}, "neighbours_ang": "12 Ag at 2.898", "move_off_the_site_ang": 0.0, "bader_charge_e": 1.31, "moment_muB": 1.38, "segregation_on_the_coarser_mesh_eV": 0.003}}, {"height_ang": -10.7, "role": "the reference", "stands_at_eV": 0.0, "r2SCAN": {"without_the_guest": {"neighbours_ang": "12 Ag at 2.903", "bader_charge_e": 0.0}, "neighbours_ang": "12 Ag at 2.898", "move_off_the_site_ang": 0.0, "bader_charge_e": 1.31, "moment_muB": 1.38}}], "change_in_the_fault's_energy_for_each_percent_of_those_sites_mJ_per_m2": {"about": "It's an estimate for dilute guests spread at random, with no segregation. One part sums the energies on the 6 atomic planes of Ag nearest the fault, and is uncertain by about 0.7, from the reference alone. The other is from the fault's own stress, as each per cent changes the lattice by +0.007%, taken as alike along all axes.", "r2SCAN": 2.0, "its_parts": {"from_the_sites": 1.9, "from_the_lattice": 0.0}}, "relaxation_volume_at_the_reference_from_the_cell's_pressure_r2SCAN_ang3": 0.4, "clean_fault_r2SCAN": {"energy_mJ_per_m2": 103, "expansion_along_the_normal_ang": 0.07, "volume_for_each_site_ang3": 17.36}, "perfect_crystal_r2SCAN": {"space_group": "Fm-3m (225)", "unstrained_cell_to_which_the_indices_refer": {"a_ang": 4.105, "b_ang": 4.105, "c_ang": 4.105, "alpha": 90.0, "beta": 90.0, "gamma": 90.0}, "bulk_modulus_at_fixed_shape_and_sites_GPa": 103}, "structures_r2SCAN": {"about": "The atoms are those nearest the guest, in Å from it, with z along the fault's normal.", "cell_ang": [[8.708, -5.028, 0.0], [0.0, 10.055, 0.0], [0.755, 0.436, 21.407]], "at_a_height_of_-1.22_ang": ["Ti 0.000 0.000 0.000", "Ag 0.739 -1.259 2.427", "Ag -0.720 1.270 2.427", "Ag 1.431 2.508 -0.031", "Ag 2.887 -0.015 -0.031", "Ag 1.429 -2.513 -0.018", "Ag -1.462 2.494 -0.018", "Ag 1.433 -0.847 -2.390", "Ag -0.017 1.664 -2.390", "Ag -1.467 -2.519 -0.028", "Ag -2.915 -0.011 -0.028", "Ag -1.461 -0.844 -2.388", "Ag -2.151 -1.242 2.406", "Ag 2.170 1.253 2.395", "Ag 2.883 1.664 -2.396", "Ag -0.015 -3.356 -2.393", "Ag -2.914 1.665 -2.393", "Ag -0.705 -3.760 2.415", "Ag -3.608 1.269 2.415", "Ag 3.639 -1.251 2.415", "Ag 0.736 3.777 2.415", "Ag -0.713 -0.412 4.794", "Ag 2.197 -3.770 2.415", "Ag -2.167 3.788 2.415", "Ag 4.333 2.502 -0.025", "Ag -0.019 5.019 -0.025", "Ag 4.337 -2.526 -0.025", "Ag 2.890 -3.361 -2.397", "Ag -1.466 4.184 -2.397", "Ag 1.435 0.829 -4.766"], "at_the_reference": ["Ti 0.000 0.000 0.000", "Ag 1.448 2.508 0.000", "Ag 2.896 0.000 0.000", "Ag -1.448 -2.508 0.000", "Ag 1.448 -2.508 0.000", "Ag -2.896 0.000 0.000", "Ag -1.448 2.508 0.000", "Ag 1.449 0.837 2.367", "Ag -1.449 -0.837 -2.367", "Ag 0.000 -1.674 2.367", "Ag 1.450 -0.837 -2.367", "Ag -1.450 0.837 2.367", "Ag 0.000 1.674 -2.367", "Ag 2.900 1.675 -2.371", "Ag -2.900 -1.675 2.371", "Ag 0.000 -3.349 -2.370", "Ag 2.901 -1.674 2.370", "Ag -2.901 1.674 -2.370", "Ag 0.000 3.349 2.370", "Ag 4.354 2.514 0.000", "Ag 0.000 5.028 0.000", "Ag -4.354 2.514 0.000", "Ag 1.451 0.838 -4.743", "Ag 2.905 3.353 2.371", "Ag -4.356 -0.839 -2.371", "Ag 4.356 0.839 2.371", "Ag -2.905 -3.353 -2.371", "Ag -1.451 -0.838 4.743", "Ag 1.452 -0.839 4.742", "Ag 0.001 -1.677 -4.742"]}, "notes_on_the_results": {"doubts": ["In PBEsol the largest moments at the main sites are 0.56, 0.68, 0.58 and 0.57 μB, unlike r²SCAN's, so its energies are of another magnetic state."]}, "run_times": ["r²SCAN relaxation of the perfect crystal, in the DFT code (1 atoms): 11 s on 8 vCPUs (AMD EPYC).", "r²SCAN single points of the perfect crystal, in the DFT code (9 atoms): 43 s on 8 vCPUs (AMD EPYC).", "r²SCAN relaxations and single points along a slip, in the DFT code, 2 runs (9 atoms): 97 to 761 s each on 16 vCPUs (AMD EPYC).", "a search of a guest's sites and forms on the learned potential PET-MAD (108 atoms): 25 s on 16 vCPUs (Intel Xeon).", "r²SCAN runs of the wide cell without a guest, in the DFT code, 2 runs (108 atoms): 104 to 490 s each on 16 vCPUs (AMD EPYC, AMD EPYC 9755).", "r²SCAN relaxation and single point of a guest at one site, in the DFT code, 5 runs (108 atoms): 4,209 to 8,087 s each on 16 vCPUs (AMD EPYC, AMD EPYC 9755, Intel Xeon).", "PBEsol search for the perfect crystal's volume, in the DFT code (1 atoms): 5 s on 8 vCPUs (AMD EPYC).", "PBEsol single points on r²SCAN's structures, in the DFT code, 4 runs (108 atoms): 919 to 1,629 s each on 16 vCPUs (AMD EPYC 9755, Intel Xeon).", "RPBE search for the perfect crystal's volume, in the DFT code (1 atoms): 6 s on 8 vCPUs (AMD EPYC).", "RPBE single points on r²SCAN's structures, in the DFT code, 4 runs (108 atoms): 637 to 1,689 s each on 16 vCPUs (AMD EPYC 9755, Intel Xeon)."]}